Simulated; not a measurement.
{"series": "Wet etching by peracetic acid with HF, as an oxidant, with 3 further water molecules: Si–SiH₃, with F or SiH₃ on the centre", "what_changes": "the number of SiH₃ groups on the centre", "about": "These values are gathered from the members' own records, and the series may have further members that aren't given here. A pair of members is compared in the methods that have both. The methods disagree on it if two put it in opposite orders, each by more than any stated margin, and it's otherwise too close to tell if one is within that margin. Signs are counted likewise. A percentage is null where the mean size is within the margin. Agreement between methods doesn't show that they're right.", "quantities": [{"quantity": "the free-energy barrier at 25 °C, in kJ/mol, as the largest rise from the separate reactants, their complex or an intermediate", "methods_and_checks": ["Each cluster is a free molecule, whose name gives the bond that breaks after a dash, or as atoms 1 and 2 of its SMILES, and one step's rate isn't a film's etch rate. The functionals' values are def2-TZVPD single points by PySCF 2.15.1, in SMD water unless another continuum is named, on B3LYP-D4's structures, which a learned potential proposed, and with B3LYP-D4's vibrations. Any CCSD(T) is Psi4 1.11's DLPNO, with MP2's correction to the basis limit and ωB97M-V's solvation. The separate reactants are the cluster alone, and the etchant with its waters, each at 1 mol/L but for water, which is pure. Every method's barrier is along the path whose top is the lowest found by ωB97M-V, though it may start from a minimum beside that path, and every method's highest free energy is on that same path, which needn't be the lowest by the other methods. These calculations missed their check against measurements. ωB97M-V's barriers are 13 kJ/mol (17%) off on average for molecules in water, and order 49 of 53 clearly different pairs rightly, but its differences are about as far off as the measured ones are large. Against films' etch rates it's 27 kJ/mol (30%) off for Si, Ge and their compounds, and 44 (54%) too low for metals' oxides. It orders only 24 of 35 clear pairs of films rightly, and wrongly makes nitride faster than silica in dilute HF, and Ge slower than Si in H₂O₂.", "In our oxidations by peroxides, ωB97M-V is on average 14 kJ/mol (about 12% of the barrier) above CCSD(T) at 100 highest saddles whose O–O is over 1.7 Å, by up to 49, but on average level with it at 292 shorter ones. So a barrier with a long O–O is probably too high, and its choice between two mechanisms with unlike O–O lengths is unreliable.", "The products' complex is the lowest oxidised form that was found, which may lie further steps beyond the last saddle.", "The etchant's parts start together, and the cost of bringing them together from a dilute bath is left out."], "members": [{"member": "SiF₃–SiH₃", "note": "Oxidation in several steps. Its zero leaves out the coming together of C₂H₄O₃ and HF from a dilute bath, whose free energy is +7 kJ/mol by ωB97M-V at 1 mol/L, from three waters round each.", "ωB97M-V": 50.8, "PBE0-D3(BJ)": 38.9, "r²SCAN-D4": 21.8, "LC-ωPBE-D3(BJ)": 67.1, "ωB97M-V in C-PCM": 60.1}, {"member": "Si(SiH₃)F₂–SiH₃", "note": "Oxidation in several steps. Its zero leaves out the coming together of C₂H₄O₃ and HF from a dilute bath, whose free energy is +7 kJ/mol by ωB97M-V at 1 mol/L, from three waters round each.", "ωB97M-V": 58.0, "PBE0-D3(BJ)": 49.6, "r²SCAN-D4": 29.4, "LC-ωPBE-D3(BJ)": 71.5, "ωB97M-V in C-PCM": 68.4}, {"member": "Si(SiH₃)₂F–SiH₃", "note": "Oxidation in several steps. Its zero leaves out the coming together of C₂H₄O₃ and HF from a dilute bath, whose free energy is +7 kJ/mol by ωB97M-V at 1 mol/L, from three waters round each.", "ωB97M-V": 83.7, "PBE0-D3(BJ)": 70.0, "r²SCAN-D4": 39.0, "LC-ωPBE-D3(BJ)": 99.7, "ωB97M-V in C-PCM": 99.7}, {"member": "Si(SiH₃)₃–SiH₃", "note": "Oxidation in several steps. Its zero leaves out the coming together of C₂H₄O₃ and HF from a dilute bath, whose free energy is +7 kJ/mol by ωB97M-V at 1 mol/L, from three waters round each. Its record lists a doubt.", "ωB97M-V": 111.5, "PBE0-D3(BJ)": 104.7, "LC-ωPBE-D3(BJ)": 127.0, "ωB97M-V in C-PCM": 127.7}]}, {"quantity": "the path's highest free energy above the separate reactants at 25 °C, in kJ/mol", "methods_and_checks": ["Each cluster is a free molecule, whose name gives the bond that breaks after a dash, or as atoms 1 and 2 of its SMILES, and one step's rate isn't a film's etch rate. The functionals' values are def2-TZVPD single points by PySCF 2.15.1, in SMD water unless another continuum is named, on B3LYP-D4's structures, which a learned potential proposed, and with B3LYP-D4's vibrations. Any CCSD(T) is Psi4 1.11's DLPNO, with MP2's correction to the basis limit and ωB97M-V's solvation. The separate reactants are the cluster alone, and the etchant with its waters, each at 1 mol/L but for water, which is pure. Every method's barrier is along the path whose top is the lowest found by ωB97M-V, though it may start from a minimum beside that path, and every method's highest free energy is on that same path, which needn't be the lowest by the other methods. These calculations missed their check against measurements. ωB97M-V's barriers are 13 kJ/mol (17%) off on average for molecules in water, and order 49 of 53 clearly different pairs rightly, but its differences are about as far off as the measured ones are large. Against films' etch rates it's 27 kJ/mol (30%) off for Si, Ge and their compounds, and 44 (54%) too low for metals' oxides. It orders only 24 of 35 clear pairs of films rightly, and wrongly makes nitride faster than silica in dilute HF, and Ge slower than Si in H₂O₂.", "In our oxidations by peroxides, ωB97M-V is on average 14 kJ/mol (about 12% of the barrier) above CCSD(T) at 100 highest saddles whose O–O is over 1.7 Å, by up to 49, but on average level with it at 292 shorter ones. So a barrier with a long O–O is probably too high, and its choice between two mechanisms with unlike O–O lengths is unreliable.", "The products' complex is the lowest oxidised form that was found, which may lie further steps beyond the last saddle.", "The etchant's parts start together, and the cost of bringing them together from a dilute bath is left out."], "members": [{"member": "SiF₃–SiH₃", "ωB97M-V": 50.8, "PBE0-D3(BJ)": 38.9, "r²SCAN-D4": 21.6, "LC-ωPBE-D3(BJ)": 67.1, "ωB97M-V in C-PCM": 60.1}, {"member": "Si(SiH₃)F₂–SiH₃", "ωB97M-V": 58.0, "PBE0-D3(BJ)": 49.6, "r²SCAN-D4": 29.4, "LC-ωPBE-D3(BJ)": 71.5, "ωB97M-V in C-PCM": 68.4}, {"member": "Si(SiH₃)₂F–SiH₃", "ωB97M-V": 83.7, "PBE0-D3(BJ)": 70.0, "r²SCAN-D4": 39.0, "LC-ωPBE-D3(BJ)": 99.7, "ωB97M-V in C-PCM": 99.7}, {"member": "Si(SiH₃)₃–SiH₃", "ωB97M-V": 111.5, "PBE0-D3(BJ)": 104.7, "LC-ωPBE-D3(BJ)": 127.0, "ωB97M-V in C-PCM": 127.7}]}]}